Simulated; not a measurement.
{"series": "Core-level shifts of N in monoclinic ZrO₂", "what_changes": "its site, its partner and the charge", "about": "These values are gathered from the members' own records, and the series may have further members that aren't given here. A pair of members is compared in the methods that have both. The methods disagree on it if two put it in opposite orders, each by more than any stated margin, and it's otherwise too close to tell if one is within that margin. Signs are counted likewise. A percentage is null where the mean size is within the margin. Agreement between methods doesn't show that they're right.", "quantities": [{"quantity": "its N 1s shift, against the line of N_O(-1) in the same crystal, in eV", "methods_and_checks": ["Each is a ΔSCF shift in VASP, with a whole core hole, on r²SCAN's structure in a cell of 144 sites, and is positive for a higher binding energy. A small v is a vacancy. This method missed its lab check: r²SCAN's shifts of hosts' atoms were a mean 56% off those measured for the same bonds at surfaces, at interfaces and in films, mostly too large at charged defects and too small at neutral ones, and its shifts of guests were 89% off. That of Si–H in silicon had the wrong sign, and no metal's line was checked."], "members": [{"member": "Al_Zr–N_O(+2)", "note": "The N has 2 O at 1.42 to 1.46 Å, 1 Al at 1.90 Å and 1 Zr at 2.45 Å. The empty site of O is of kind 2 of 2, which has 3 Zr at 2.05 to 2.16 Å in the perfect crystal.", "r²SCAN": 5.86, "HSE06": 5.93, "PBEsol": 5.59}, {"member": "C_O–N_O(+1)", "note": "The N has 1 C at 1.28 Å and 3 Zr at 2.15 to 2.68 Å. The empty site of O is of kind 2 of 2, which has 3 Zr at 2.05 to 2.16 Å in the perfect crystal. The site of O that holds N is of kind 2 of 2, which has 3 Zr at 2.05 to 2.16 Å in the perfect crystal.", "r²SCAN": 2.47, "HSE06": 2.48, "PBEsol": 2.35}, {"member": "C_O–N_O(+3)", "note": "The N has 1 C at 1.18 Å and 3 Zr at 2.37 to 2.80 Å. The empty site of O is of kind 2 of 2, which has 3 Zr at 2.05 to 2.16 Å in the perfect crystal. The site of O that holds N is of kind 2 of 2, which has 3 Zr at 2.05 to 2.16 Å in the perfect crystal.", "r²SCAN": 4.68, "HSE06": 4.91, "PBEsol": 4.29}, {"member": "Cl_O–N_O(0)", "note": "The N has 4 Zr at 2.12 to 2.21 Å and 4 O at 2.56 to 2.72 Å. The site of O that holds Cl is of kind 2 of 2, which has 3 Zr at 2.05 to 2.16 Å in the perfect crystal. The site of O that holds N is of kind 1 of 2, which has 4 Zr at 2.15 to 2.27 Å in the perfect crystal.", "r²SCAN": 0.25, "HSE06": 0.26, "PBEsol": 0.24}, {"member": "F_O–N_O(0)", "note": "The N has 4 Zr at 2.12 to 2.22 Å, 1 F at 2.55 Å and 3 O at 2.65 to 2.73 Å. The site of O that holds F is of kind 2 of 2, which has 3 Zr at 2.05 to 2.16 Å in the perfect crystal. The site of O that holds N is of kind 1 of 2, which has 4 Zr at 2.15 to 2.27 Å in the perfect crystal.", "r²SCAN": 0.32, "HSE06": 0.33, "PBEsol": 0.3}, {"member": "Ga_Zr–N_O(+2)", "note": "The N has 2 O at 1.42 to 1.46 Å, 1 Ga at 1.91 Å and 1 Zr at 2.43 Å. The empty site of O is of kind 2 of 2, which has 3 Zr at 2.05 to 2.16 Å in the perfect crystal.", "r²SCAN": 6.11, "HSE06": 6.2, "PBEsol": 5.87}, {"member": "Ge_Zr–N_O(+1)", "note": "The N has 1 O at 1.49 Å, 1 Ge at 1.88 Å and 2 Zr at 2.26 to 2.44 Å. The empty site of O is of kind 2 of 2, which has 3 Zr at 2.05 to 2.16 Å in the perfect crystal.", "r²SCAN": 3.46, "HSE06": 3.52, "PBEsol": 3.31}, {"member": "Ge_Zr–N_O(+3)", "note": "The N has 2 O at 1.40 to 1.45 Å, 1 Ge at 1.89 Å and 1 Zr at 2.50 Å. The empty site of O is of kind 2 of 2, which has 3 Zr at 2.05 to 2.16 Å in the perfect crystal.", "r²SCAN": 6.87, "HSE06": 6.98, "PBEsol": 6.58}, {"member": "Ge_Zr–N_O(-1)", "note": "The N has 1 Ge at 1.87 Å and 3 Zr at 2.23 to 2.42 Å. The site of O that holds N is of kind 1 of 2, which has 4 Zr at 2.15 to 2.27 Å in the perfect crystal.", "r²SCAN": 0.72, "HSE06": 0.75, "PBEsol": 0.68}, {"member": "Hf_Zr–N_O(-1)", "note": "The N has 3 Zr at 2.12 to 2.19 Å, 1 Hf at 2.18 Å and 4 O at 2.60 to 2.72 Å. The site of O that holds N is of kind 1 of 2, which has 4 Zr at 2.15 to 2.27 Å in the perfect crystal.", "r²SCAN": 0.0, "HSE06": -0.01, "PBEsol": -0.01}, {"member": "La_Zr–N_O(0)", "note": "The N has 1 O at 1.52 Å, 3 Zr at 2.11 to 2.38 Å and 1 La at 2.48 Å. The site of O that holds N is of kind 1 of 2, which has 4 Zr at 2.15 to 2.27 Å in the perfect crystal.", "r²SCAN": 2.95, "HSE06": 3.02, "PBEsol": 2.83}, {"member": "N_O–H_i(+2)", "note": "The N has 1 H at 1.02 Å, 1 O at 1.48 Å and 2 Zr at 2.18 to 2.30 Å. The site of O that holds N is of kind 2 of 2, which has 3 Zr at 2.05 to 2.16 Å in the perfect crystal.", "r²SCAN": 4.51, "HSE06": 4.58, "PBEsol": 4.2}, {"member": "N_O–H_i(0)", "note": "The N has 1 H at 1.03 Å, 3 Zr at 2.13 to 2.22 Å and 3 O at 2.60 to 2.76 Å. The site of O that holds N is of kind 2 of 2, which has 3 Zr at 2.05 to 2.16 Å in the perfect crystal.", "r²SCAN": 1.0, "HSE06": 0.99, "PBEsol": 0.84}, {"member": "N_O–Nb_Zr(0)", "note": "The N has 1 Nb at 1.95 Å and 3 Zr at 2.20 to 2.32 Å. The site of O that holds N is of kind 1 of 2, which has 4 Zr at 2.15 to 2.27 Å in the perfect crystal.", "r²SCAN": 0.65, "HSE06": 0.69, "PBEsol": 0.61}, {"member": "N_O–Si_Zr(+3)", "note": "The N has 2 O at 1.41 to 1.45 Å, 1 Si at 1.82 Å and 1 Zr at 2.57 Å. The empty site of O is of kind 2 of 2, which has 3 Zr at 2.05 to 2.16 Å in the perfect crystal.", "r²SCAN": 6.66, "HSE06": 6.75, "PBEsol": 6.36}, {"member": "N_O–Si_Zr(-1)", "note": "The N has 1 Si at 1.75 Å and 3 Zr at 2.25 to 2.34 Å. The site of O that holds N is of kind 1 of 2, which has 4 Zr at 2.15 to 2.27 Å in the perfect crystal.", "r²SCAN": 0.58, "HSE06": 0.6, "PBEsol": 0.53}, {"member": "N_O–Sr_Zr(-1)", "note": "The N has 1 O at 1.53 Å, 3 Zr at 2.08 to 2.53 Å and 1 Sr at 2.68 Å. The empty site of O is of kind 2 of 2, which has 3 Zr at 2.05 to 2.16 Å in the perfect crystal.", "r²SCAN": 2.58, "HSE06": 2.63, "PBEsol": 2.43}, {"member": "N_O–Ta_Zr(0)", "note": "The N has 1 Ta at 1.98 Å, 3 Zr at 2.18 to 2.29 Å and 1 O at 2.57 Å. The site of O that holds N is of kind 1 of 2, which has 4 Zr at 2.15 to 2.27 Å in the perfect crystal.", "r²SCAN": 0.54, "HSE06": 0.56, "PBEsol": 0.5}, {"member": "N_O–Ti_Zr(+3)", "note": "The N has 2 O at 1.44 to 1.46 Å, 1 Ti at 1.99 Å and 2 Zr at 2.49 to 2.84 Å. The empty site of O is of kind 2 of 2, which has 3 Zr at 2.05 to 2.16 Å in the perfect crystal.", "r²SCAN": 6.4, "HSE06": 6.53, "PBEsol": 6.1}, {"member": "N_O–Ti_Zr(-1)", "note": "The N has 1 Ti at 1.94 Å and 3 Zr at 2.17 to 2.29 Å. The site of O that holds N is of kind 1 of 2, which has 4 Zr at 2.15 to 2.27 Å in the perfect crystal.", "r²SCAN": 0.16, "HSE06": 0.18, "PBEsol": 0.15}, {"member": "N_O–v_O(+1)", "note": "The N has 4 Zr at 2.08 to 2.30 Å and 1 O at 2.67 Å. The empty site of O is of kind 2 of 2, which has 3 Zr at 2.05 to 2.16 Å in the perfect crystal. The site of O that holds N is of kind 1 of 2, which has 4 Zr at 2.15 to 2.27 Å in the perfect crystal.", "r²SCAN": 0.81, "HSE06": 0.84, "PBEsol": 0.75}, {"member": "N_O–v_O(-1)", "note": "The N has 4 Zr at 2.10 to 2.23 Å and 2 O at 2.58 to 2.69 Å. The empty site of O is of kind 1 of 2, which has 4 Zr at 2.15 to 2.27 Å in the perfect crystal. The site of O that holds N is of kind 1 of 2, which has 4 Zr at 2.15 to 2.27 Å in the perfect crystal.", "r²SCAN": 0.07, "HSE06": 0.06, "PBEsol": 0.07}, {"member": "N_i(+1)", "note": "The N has 2 O at 1.46 to 1.51 Å and 2 Zr at 2.16 to 2.47 Å.", "r²SCAN": 5.39, "HSE06": 5.54, "PBEsol": 5.14}, {"member": "N_i(-1)", "note": "The N has 1 O at 1.49 Å and 3 Zr at 2.11 to 2.17 Å. The site of O that holds N and O is of kind 2 of 2, which has 3 Zr at 2.05 to 2.16 Å in the perfect crystal.", "r²SCAN": 2.07, "HSE06": 2.07, "PBEsol": 1.99}], "agreement": {"margin": 0.1, "all methods": {"on_each_member's_sign": {"agree": 22, "disagree": 0, "too_close_to_tell": 2}, "on_each_pair's_order": {"agree": 265, "disagree": 0, "too_close_to_tell": 11}}, "HSE06 against r²SCAN": {"on_each_member's_sign": {"agree": 22, "disagree": 0, "too_close_to_tell": 2}, "on_each_pair's_order": {"agree": 268, "disagree": 0, "too_close_to_tell": 8}, "mean_difference": 0.0533, "mean_absolute_difference_as_percent_of_the_mean_size": 2.1, "mean_absolute_difference_in_changes_between_members_as_percent_of_their_mean_size": 2.2}, "PBEsol against r²SCAN": {"on_each_member's_sign": {"agree": 22, "disagree": 0, "too_close_to_tell": 2}, "on_each_pair's_order": {"agree": 265, "disagree": 0, "too_close_to_tell": 11}, "mean_difference": -0.142, "mean_absolute_difference_as_percent_of_the_mean_size": 5.2, "mean_absolute_difference_in_changes_between_members_as_percent_of_their_mean_size": 4.9}}}]}